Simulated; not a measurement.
{"material": "amorphous Si₅₂Al₄₀Y₈ oxynitride with 7% N", "family": "silicate, aluminate and oxynitride glasses", "design": {"Al": 40, "Mg": 0, "Sr": 0, "La": 0, "Y": 8, "Sc": 0, "Ta": 0, "Ti": 0, "nitrogen": 7}, "nominal_atomic_percent": {"Si": 19.26, "Al": 14.81, "Y": 2.96, "O": 58.56, "N": 4.41}, "method": "One small cell of this glass, which a learned potential quenched from the melt. r²SCAN in the DFT code relaxed the atoms without spin, in a cell whose volume the potential had set, and HSE06 was run on the result. A gap lies between a cell's highest filled and lowest empty levels at Γ, so tail and defect states count. The formation energy is from the elements' crystals and O₂ and N₂ molecules, with no correction. The quench is many orders of magnitude faster than any real melt's, and the glass has no hydrogen or pores, so a deposited film may be denser or lighter. This composition may crystallise, unmix or lose nitrogen when it is really melted.", "check_against_measurements": "None of these values has been checked against measurements.", "atoms_in_the_cell": {"Al": 12, "N": 3, "O": 48, "Si": 15, "Y": 3}, "shows_crystalline_order": false, "formation_energy_ev_per_atom": -2.972, "r2scan_gap_ev": 3.961, "hse06_gap_ev": 4.912, "relaxation": {"converged": true, "steps": 9, "energy_change_ev": -0.075, "largest_force_left_ev_per_angstrom": 0.013}, "structure_from_the_learned_potential": {"cubic_cell_side_angstrom": 10.237, "positions_angstrom": {"Al": [[3.377, 1.081, 2.738], [4.807, 2.102, 0.239], [6.976, 10.16, 0.912], [1.464, 2.959, 4.634], [0.862, 0.307, 2.994], [2.307, 5.991, 7.037], [2.572, 0.707, 7.629], [3.159, 7.985, 9.225], [1.589, 2.197, 0.415], [0.182, 7.346, 8.935], [7.106, 9.848, 6.266], [5.905, 7.736, 1.118]], "N": [[1.263, 6.379, 5.601], [4.8, 1.454, 3.757], [1.894, 1.953, 8.827]], "O": [[2.004, 4.481, 7.763], [6.716, 6.308, 3.4], [2.745, 7.023, 3.399], [3.614, 1.415, 6.379], [7.14, 8.722, 4.921], [10.093, 8.574, 5.073], [1.958, 1.687, 3.516], [7.238, 8.659, 1.808], [9.948, 9.265, 2.329], [1.26, 10.049, 6.829], [10.217, 0.701, 4.516], [2.551, 9.635, 2.717], [6.434, 6.464, 6.445], [5.08, 3.76, 0.254], [6.033, 1.356, 1.429], [1.893, 7.141, 8.378], [5.311, 1.204, 9.091], [8.809, 6.423, 5.237], [0.532, 5.729, 2.953], [8.781, 0.252, 6.502], [3.576, 9.629, 8.551], [9.648, 7.594, 7.404], [0.756, 2.714, 6.276], [5.693, 9.203, 10.231], [8.526, 4.667, 2.369], [4.737, 8.09, 2.409], [3.28, 1.765, 1.09], [2.416, 4.4, 4.274], [7.424, 4.346, 4.918], [7.635, 1.66, 3.485], [6.324, 1.161, 5.908], [9.928, 3.379, 8.622], [0.742, 0.804, 1.166], [0.687, 3.522, 1.303], [2.844, 7.868, 0.691], [9.634, 5.9, 9.475], [6.092, 3.677, 2.811], [5.627, 4.953, 8.313], [8.531, 0.281, 0.314], [7.628, 4.189, 9.726], [4.668, 7.306, 8.653], [3.97, 6.241, 6.426], [6.154, 6.184, 0.465], [0.179, 8.718, 9.974], [4.504, 9.484, 5.302], [8.374, 4.783, 7.281], [10.114, 3.358, 3.875], [6.274, 9.316, 7.694]], "Si": [[7.712, 5.522, 6.04], [7.174, 4.77, 3.269], [10.23, 10.024, 5.875], [9.905, 9.829, 0.75], [3.111, 8.145, 2.239], [1.142, 3.134, 7.867], [5.158, 6.265, 7.548], [4.77, 0.851, 5.378], [1.759, 5.857, 4.055], [6.174, 2.039, 2.976], [6.113, 4.797, 9.883], [5.246, 9.881, 8.764], [10.101, 7.186, 5.945], [8.919, 4.614, 8.855], [10.125, 4.258, 2.496]], "Y": [[8.466, 7.964, 3.432], [8.617, 2.246, 5.249], [5.202, 7.625, 4.656]]}}, "structure_relaxed_by_dft": {"cubic_cell_side_angstrom": 10.237, "positions_angstrom": {"Al": [[3.374, 1.093, 2.733], [4.813, 2.131, 0.235], [6.98, 10.186, 0.919], [1.463, 2.956, 4.644], [0.853, 0.305, 2.979], [2.297, 5.969, 7.026], [2.574, 0.711, 7.62], [3.172, 7.985, 9.196], [1.58, 2.196, 0.399], [0.198, 7.35, 8.934], [7.127, 9.845, 6.296], [5.901, 7.755, 1.131]], "N": [[1.252, 6.358, 5.587], [4.806, 1.415, 3.76], [1.875, 1.942, 8.816]], "O": [[1.984, 4.478, 7.768], [6.731, 6.311, 3.396], [2.693, 7.018, 3.361], [3.635, 1.41, 6.381], [7.132, 8.724, 4.935], [10.084, 8.568, 5.057], [1.952, 1.677, 3.519], [7.219, 8.694, 1.839], [9.942, 9.252, 2.317], [1.285, 10.042, 6.783], [10.192, 0.687, 4.499], [2.555, 9.634, 2.701], [6.422, 6.466, 6.437], [5.094, 3.794, 0.282], [6.035, 1.391, 1.426], [1.9, 7.144, 8.354], [5.308, 1.241, 9.081], [8.807, 6.435, 5.241], [0.504, 5.707, 2.939], [8.803, 0.239, 6.505], [3.582, 9.639, 8.556], [9.665, 7.603, 7.399], [0.775, 2.691, 6.28], [5.678, 9.231, 0.018], [8.505, 4.614, 2.373], [4.728, 8.09, 2.436], [3.282, 1.788, 1.091], [2.41, 4.392, 4.253], [7.442, 4.342, 4.937], [7.637, 1.653, 3.467], [6.348, 1.151, 5.898], [9.916, 3.377, 8.619], [0.735, 0.804, 1.163], [0.671, 3.513, 1.298], [2.875, 7.874, 0.67], [9.666, 5.903, 9.484], [6.069, 3.678, 2.859], [5.644, 4.943, 8.318], [8.529, 0.27, 0.292], [7.644, 4.211, 9.757], [4.674, 7.296, 8.631], [3.967, 6.197, 6.425], [6.168, 6.213, 0.455], [0.205, 8.735, 9.958], [4.529, 9.464, 5.337], [8.38, 4.848, 7.311], [10.111, 3.347, 3.89], [6.277, 9.349, 7.717]], "Si": [[7.718, 5.536, 6.052], [7.17, 4.765, 3.29], [0.002, 10.018, 5.859], [9.908, 9.828, 0.744], [3.109, 8.14, 2.226], [1.126, 3.127, 7.861], [5.154, 6.237, 7.536], [4.788, 0.84, 5.39], [1.733, 5.838, 4.033], [6.167, 2.038, 2.982], [6.13, 4.814, 9.89], [5.242, 9.906, 8.784], [10.108, 7.189, 5.944], [8.932, 4.624, 8.873], [10.103, 4.227, 2.5]], "Y": [[8.45, 7.957, 3.441], [8.597, 2.218, 5.243], [5.181, 7.626, 4.67]]}}, "run_times": ["a learned potential's quench at 7 K/ps in LAMMPS, 4 melts to a run, 4 runs (400 to 402 atoms): 3,884 to 4,597 s each on 4 vCPUs (AMD EPYC).", "a learned potential's quench of 6 small cells in LAMMPS (81 atoms): 253 s on 4 vCPUs (AMD EPYC).", "r²SCAN relaxation, 6 runs (81 atoms): 35 to 66 s each on 16 vCPUs (AMD EPYC).", "r²SCAN single point, 6 runs (81 atoms): 6 to 10 s each on 16 vCPUs (AMD EPYC).", "HSE06 single point, 6 runs (81 atoms): 12 to 23 s each on 16 vCPUs (AMD EPYC)."]}